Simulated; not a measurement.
{"property": "nucleation of a metal on a surface: a small cluster, flat against heaped", "metal": "Mo", "atoms": 2, "substrate": "Ta(110)", "series": ["Mo clusters on Ta(110), by the number of atoms", "Clusters of 2 atoms on Ta(110), by the metal", "Clusters of 2 Mo atoms, by the substrate"], "slab": "The slab was cut from the bulk crystal, and its lowest 48 atoms are held. Its cell has 96 atoms.", "method": "Plane-wave PAW DFT, with a dipole correction, a 3×3 k-mesh and 0.15 eV of Gaussian smearing, from which the energies are extrapolated to none. r²SCAN+rVV10 (cutoff 450 eV) chose the structures. RPBE (420 eV) and PBEsol (420 eV) relaxed those again wherever they give a value, with no wider search. Each of these has its own lattice constant. In the DFT code each final energy had a search for lower electronic states with collinear spins, which doesn't try every magnetic order. There is no spin–orbit, zero-point or thermal term, and no vibrations were calculated. The free atom is in each method's lowest state, which needn't be the real atom's.", "search": "The learned potentials PET-MAD-S v1.6.0 and PET-OMat-S v1.0.0 (with D3) relaxed 200 random, grown and altered starts, and any that split or came within 4.3 Å of its periodic image was dropped. r²SCAN+rVV10 at 450 eV on a 2×2 k-mesh shifted off Γ began to relax 3 of their low structures, and went on with 1, of which 1 had the full settings. A potential also chose some of the relaxations' steps, but every structure here ends on DFT's own forces (at most 0.06 eV/Å, or 0.08 in the other relaxed methods).", "definitions": "A cluster is heaped if an atom sits on top of others, or stands over 1.2 Å above one and clearly further from the slab, so an upright one counts. Any other is called flat, and can be tilted, puckered or even three-dimensional. Either may be a saddle. One under which a bond of the slab has parted counts apart, as reacted. Reactions, alloying and defects weren't searched for. But for their difference, the energies are of the lower of flat and heaped, and a positive binding is a gain.", "known_errors": "This method missed our own marks against measurements. In r²SCAN+rVV10, dimers' binding on metals had a median error of 47% (0.09 eV; always guessing the measured median gives 34%), too strong in 6 of 14, with the right sign in 10 of 11 changes over 0.1 eV. Lone atoms' binding, nearly all on metals, had a median error of 26% (0.53 eV; always guessing the measured median gives 15%), too strong in 21 of 26, with the right sign in 48 of 62 changes over 0.1 eV. Whether the flat cluster of six is the lower gave the observed wetting in 50 of 59 pairs, and wrongly said 'wets' in 9 and 'does not wet' in 0, while guessing that metals alone are wetted gets 50. No nitride, silica or passivated face was among these. A search of twice the effort from another seed, on 25 random pairs of this sort, ended over 0.1 eV lower for 8 of 129 structures and as much higher for 1 (by at most 1.2 eV, or 11% of that one's binding against free atoms). It found 6 forms that the first hadn't, and missed 3. With a denser mesh (and a metal one layer thicker) or a wider sheet, the binding per atom of 12 clusters of four against free atoms moved by at most 0.09 eV (2%). Heaped less flat moved by at most 0.11 eV (10% of its mean size), but for one case whose new search missed the lowest heap, by 2.0 eV.", "energies_eV": {"binding per atom, against lone adatoms": {"r²SCAN+rVV10": 0.24, "RPBE": 0.22, "PBEsol": 0.28}, "binding of the last atom, against a lone adatom": {"r²SCAN+rVV10": 0.47, "RPBE": 0.44, "PBEsol": 0.56}, "energy per atom over the bulk metal": {"r²SCAN+rVV10": 0.9, "RPBE": 0.73, "PBEsol": 1.01}, "binding per atom, against free atoms": {"r²SCAN+rVV10": 5.08, "RPBE": 4.92, "PBEsol": 6.11}}, "agreement_on_the_sign": {"binding per atom, against lone adatoms": "all 3 methods agree"}, "forms_not_found": {"heaped": "The potentials' search gave no heaped structure, so DFT tried none."}, "structures_in_r²SCAN+rVV10": {"surface_cell_ang": [[11.41, -8.07], [7.61, 10.76]], "flat": {"shape": "a line", "raised_atoms": 0, "distances_between_neighbours_ang": [2.22], "each_atom's_nearest_in_the_slab_ang": ["Ta 2.56, Ta 2.66, Ta 2.87", "Ta 2.56, Ta 2.66, Ta 2.87"], "heights_over_the_clean_slab's_highest_atom_but_H_ang": [1.99, 1.99], "largest_move_of_a_slab_atom_but_H_ang": 0.11, "bader_charge_e": -0.66, "atoms'_Hirshfeld_moments_muB": [0.0, 0.0], "moment_of_the_cell_muB": 0.0, "work_function_eV": 4.56, "binding_within_the_cluster_lifted_off_and_frozen_eV": 2.29, "binding_of_that_frozen_cluster_to_the_slab_eV": 7.87, "distance_to_its_periodic_image_ang": 11.9, "atoms_from_its_middle_ang": ["Mo 1.11 0.07 0.00", "Mo -1.11 -0.07 0.00"], "nearest_slab_atoms_ang": ["Ta -0.47 1.41 -1.99", "Ta 0.47 -1.42 -1.99", "Ta 2.36 1.34 -1.98", "Ta -2.36 -1.34 -1.98", "Ta -3.35 1.34 -1.94", "Ta 3.35 -1.34 -1.94"]}}, "lone_adatom": {"binding_against_the_free_atom_eV": {"r²SCAN+rVV10": 4.85, "RPBE": 4.7, "PBEsol": 5.83}, "in_r²SCAN+rVV10": {"each_atom's_nearest_in_the_slab_ang": ["Ta 2.46, Ta 2.46, Ta 2.80, Ta 2.80"], "heights_over_the_clean_slab's_highest_atom_but_H_ang": [1.67], "largest_move_of_a_slab_atom_but_H_ang": 0.11, "bader_charge_e": -0.53, "atoms'_Hirshfeld_moments_muB": [0.0], "moment_of_the_cell_muB": 0.0, "work_function_eV": 4.74}}, "free_atom's_unpaired_electrons": {"r²SCAN+rVV10": 6.0, "RPBE": 6.0, "PBEsol": 6.0}, "bulk_metal_cohesive_energy_eV": {"r²SCAN+rVV10": 5.99, "RPBE": 5.65, "PBEsol": 7.12}, "clean_slab_in_r²SCAN+rVV10": {"work_function_eV": 4.99}, "run_times": ["search for a cluster's structures on the learned potential PET-MAD-S v1.6.0, 2 runs (97 to 98 atoms): 242 to 336 s each on 8 vCPUs (AMD EPYC).", "search for a cluster's structures on the learned potential PET-OMat-S v1.0.0, 2 runs (97 to 98 atoms): 115 to 198 s each on 8 vCPUs (AMD EPYC).", "r²SCAN+rVV10 points of a first look at a cluster (first steps chosen on PET-MAD-S v1.6.0, corrected to them), in the DFT code, 3 runs (97 to 98 atoms): 332 to 420 s each on 32 vCPUs (AMD EPYC).", "r²SCAN+rVV10 points of a first look at a cluster (first steps chosen on PET-OMat-S v1.0.0, corrected to them), in the DFT code, 2 runs (97 to 98 atoms): 316 to 566 s each on 32 vCPUs (AMD EPYC).", "r²SCAN+rVV10 points that relax a cluster, with the search for lower states (first steps chosen on PET-MAD-S v1.6.0, corrected to them), in the DFT code, 2 runs (97 to 98 atoms): 1,218 to 1,255 s each on 32 vCPUs (AMD EPYC).", "RPBE points that relax a cluster, with the search for lower states (first steps chosen on PET-MAD-S v1.6.0, corrected to them), in the DFT code, 2 runs (97 to 98 atoms): 562 to 824 s each on 32 vCPUs (AMD EPYC, Intel Xeon).", "PBEsol points that relax a cluster, with the search for lower states (first steps chosen on PET-MAD-S v1.6.0, corrected to them), in the DFT code, 2 runs (97 to 98 atoms): 423 to 587 s each on 32 vCPUs (AMD EPYC).", "r²SCAN+rVV10 single points of a cluster lifted off its slab, with the search for lower states, in the DFT code (2 atoms): 47 s on 8 vCPUs (AMD EPYC).", "r²SCAN+rVV10 relaxation of a bulk metal in the DFT code, 2 runs (1 atoms): 9 to 12 s each on 8 vCPUs (AMD EPYC).", "r²SCAN+rVV10 relaxation of a clean slab (96 atoms): 1,043 s on 32 vCPUs (AMD EPYC).", "test of whether clusters break a slab's bonds, on the learned potential PET-MAD-S v1.6.0 (100 atoms): 121 s on 4 vCPUs (AMD EPYC).", "test of whether clusters break a slab's bonds, on the learned potential PET-OMat-S v1.0.0 (100 atoms): 104 s on 4 vCPUs (AMD EPYC).", "RPBE relaxation of a bulk metal in the DFT code, 2 runs (1 atoms): 7 to 9 s each on 8 vCPUs (AMD EPYC).", "RPBE relaxation of a clean slab, 2 runs (96 atoms): 118 to 890 s each on 16 vCPUs (AMD EPYC).", "PBEsol relaxation of a bulk metal in the DFT code, 2 runs (1 atoms): 7 to 8 s each on 8 vCPUs (AMD EPYC).", "PBEsol relaxation of a clean slab, 2 runs (96 atoms): 61 to 796 s each on 16 vCPUs (AMD EPYC).", "r²SCAN+rVV10 single point of a clean slab, with the search for lower states, in the DFT code (96 atoms): 1,718 s on 16 vCPUs (AMD EPYC).", "r²SCAN+rVV10 states of a free atom in the DFT code (1 atoms): 25 s on 8 vCPUs (AMD EPYC).", "RPBE single point of a clean slab, with the search for lower states, in the DFT code (96 atoms): 978 s on 16 vCPUs (AMD EPYC).", "RPBE states of a free atom in the DFT code (1 atoms): 9 s on 8 vCPUs (AMD EPYC).", "PBEsol single point of a clean slab, with the search for lower states, in the DFT code (96 atoms): 1,102 s on 16 vCPUs (AMD EPYC).", "PBEsol states of a free atom in the DFT code (1 atoms): 10 s on 8 vCPUs (AMD EPYC)."]}